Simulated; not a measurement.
{"reaction": "SiH3N(CH3)2 + BH3 → SiH4 + BH2N(CH3)2", "what": "Exchange of ligands in the gas: N(CH3)2 on Si changes places with H on the B of BH3.", "about": "One reaction of two uncharged molecules in the gas. The first is a precursor for atomic layer or chemical vapour deposition, a fragment of one or the product of its earlier exchanges, and the other a co-reactant, etchant, by-product or radical that it may meet. Such reactions run where doses overlap, and are only analogues of those on a surface. The reaction was listed by rule, so the same pair may react faster in another way, and its molecules may never have been made. Each is taken as a monomer, though some, such as BH3 and many of Al's, dimerise. Formulas show which atoms are joined, and no multiple bonds.", "method": {"program": "PySCF 2.15.1, in Gaussian basis sets with density fitting. Elements beyond Kr have scalar-relativistic core potentials, and lighter ones no relativity.", "search": "The learned potential OrbMol-v2 searched each molecule's shapes, conformers and spins. It sought the path from random guesses with the bonds half made, and by drawing the free molecules together, and followed each saddle down on both sides. Isomers of one complex are taken to interconvert freely.", "structures": "The lowest few forms of each molecule and the lowest path's saddles were relaxed in ωB97X-D3(BJ), in def2-TZVP with def2-SVP on C and H. So were that path's intermediates, and the reactants' complex and the deepest one where the potential binds them by over 34 kJ/mol, in one whole spin. That functional also gave the harmonic vibrations (by finite differences), the dipoles, the Mayer bond orders and the Hirshfeld charges, whose free atoms are spherical, spin-restricted Hartree–Fock ones.", "energies": "Single points on those structures in def2-TZVPD, with no counterpoise correction. ωB97M-V is the main method, and each molecule has the spin that is lowest in it. Open shells are unrestricted, and so is a singlet saddle, pair's complex or molecule with a partly filled d shell, where ωB97X-D3(BJ) finds that lower. Those states were tested for stability only in that functional, from which the others start. The d⁰ molecules of Cr, Ru and Os were tested too, unless a doubt says otherwise, but are taken as open shells only where all four functionals prefer that by 8 kJ/mol or more, since exact exchange favours it. Other singlet molecules are restricted and untested. r²SCAN has no exact exchange, and usually puts barriers too low. Spin–orbit coupling is left out, but for the levels of free O, OH and halogen atoms, which are from separate first-order PBE0 runs in our DFT code.", "CCSD(T)": "On restricted Hartree–Fock orbitals with a frozen core, in def2-TZVPP, plus MP2's change on going to def2-QZVPP. It isn't extrapolated to a complete basis. Transition metals' outer s and p shells, and the d shells of Ga to Br and In to I, are correlated in these valence bases with no counterpoise correction, which overbinds their saddles and complexes (by up to 26 kJ/mol, or 39%, in a few tests in MP2).", "thermal_terms": "Ideal gases at 1 bar, of rigid rotors with unscaled harmonic vibrations, each in one conformer. The entropy of modes under about 100 cm⁻¹ is damped by Grimme's formula. All the methods share these terms."}, "known_errors": ["Against measurements on small molecules, ωB97M-V missed three of our five marks. Its reaction enthalpies are off by 7 kJ/mol on average (8%) in 27 cases with no transition metal, which passed, and by 20 (24%) in 14 with one, which missed. Its 16 rates of abstraction are off threefold on average, which passed. Its 12 other rates are off twentyfold, and their changes between like cases by 106%, which missed. The worst are its only two of transition metals: Ti(NMe2)4 with NH3 is ten million times too slow, for no known reason, and Fe(CO)4 with H2, which changes spin, 20,000 times too fast. Its 20 activation energies are off by 7 kJ/mol (42%), which missed. In that order CCSD(T), which lacks that Ti case, is off by 6%, 16%, elevenfold, eightfold and 21%. Four more cases have no calculated rate. Nearly all the rates are of silanes and germanes, and none is of Mo, W, Ru, Rh or Ir, nor of an exchange between centres, a silylation, an addition to an oxo or a transfer of O.", "In 47 random cases with a rate, most of them small, a separate search from other random starts gave one over ten times higher in 1 (2%), by 300,000 times, and over ten times lower in 2.", "DFT refines only the potential's lowest saddle for a stage, unless that fails. "], "molecules": {"SiH3N(CH3)2": {"spin": "singlet", "reacting_bonds": ["Si–N 1.72 Å, order 1.11"], "charges_e": ["Si +0.34"], "dipole_D": 1.06, "symmetry_number": 1}, "BH3": {"spin": "singlet", "reacting_bonds": ["B–H 1.20 Å, order 0.98"], "charges_e": ["B +0.18"], "dipole_D": 0.0, "symmetry_number": 6}, "SiH4": {"spin": "singlet", "reacting_bonds": ["Si–H 1.48 Å, order 0.96"], "charges_e": ["Si +0.29"], "dipole_D": 0.0, "symmetry_number": 12}, "BH2N(CH3)2": {"spin": "singlet", "reacting_bonds": ["B–N 1.39 Å, order 1.45"], "charges_e": ["B +0.10"], "dipole_D": 2.03, "symmetry_number": 2}}, "reaction_enthalpy_at_298_K_kJ_mol": {"ωB97M-V": -123.4, "PW6B95-D3(BJ)": -129.0, "PBE0-D3(BJ)": -128.3, "r²SCAN-D4": -128.7, "CCSD(T)": -123.4, "range": "5.6 kJ/mol, 4% of their mean size", "signs": "agree"}, "of_which_zero_point_kJ_mol": 6.9, "reaction_entropy_at_298_K_J_mol_K": -21.0, "ωB97M-V_reaction_free_energy_at_1_bar_kJ_mol": {"100 °C": -115.7, "200 °C": -113.6, "300 °C": -111.5, "400 °C": -109.3}, "paths": [{"whole_spin": "singlet", "tries": 128, "path": "The lowest found, which DFT didn't confirm whole, so it has no rate. A lower one may exist.", "stages": [{"no_saddle_in_DFT": "The potential has one between the reactants' complex and the products' complex. DFT converged one from it, but its descents didn't reach those minima.", "electronic_energy_of_the_potentials_saddle_over_the_free_reactants_kJ_mol": {"ωB97M-V": -69.1, "PW6B95-D3(BJ)": -78.2, "PBE0-D3(BJ)": -85.8, "r²SCAN-D4": -80.4, "range": "16.7 kJ/mol, 21% of their mean size", "signs": "agree"}}], "lowest_complexes_found": [{"what": "the reactants' complex", "enthalpy_over_the_free_reactants_at_298_K_kJ_mol": {"ωB97M-V": -132.1, "PW6B95-D3(BJ)": -129.9, "PBE0-D3(BJ)": -138.5, "r²SCAN-D4": -136.5, "range": "8.6 kJ/mol, 6% of their mean size", "signs": "agree"}, "entropy_at_298_K_J_mol_K": -163.7, "parting": ["Si–N 1.80 Å, order 0.89", "B–H 1.22 Å, order 0.95"], "forming": ["Si–H 2.88 Å, order 0.00", "B–N 1.65 Å, order 0.70"], "charge_on_the_first_reactants_atoms_e": 0.38}]}], "run_times": ["search over shapes, conformers and spins, with the learned potential OrbMol-v2, 4 runs (4 to 13 atoms): 12 to 28 s each on 4 vCPUs (AMD EPYC, Intel Xeon).", "ωB97X-D3(BJ) relaxations and vibrations, and single points in four functionals, in PySCF, 4 runs (4 to 13 atoms): 14 to 255 s each on 4 vCPUs (AMD EPYC).", "search for a reaction's path, with the learned potential OrbMol-v2, 2 runs (17 atoms): 196 to 232 s each on 16 vCPUs (Intel Xeon).", "ωB97X-D3(BJ) saddle search and vibrations, and single points in four functionals, in PySCF (17 atoms): 2,686 s on 8 vCPUs (Intel Xeon).", "ωB97X-D3(BJ) relaxation of a complex, its vibrations, and single points in four functionals, in PySCF (17 atoms): 466 s on 8 vCPUs (Intel Xeon).", "CCSD(T) in a triple-zeta basis, and MP2 in that and a quadruple-zeta one, in PySCF, 2 runs (12 to 13 atoms): 326 to 349 s each on 8 vCPUs (AMD EPYC, Intel Xeon).", "CCSD(T) in a triple-zeta basis, and MP2 in that and a quadruple-zeta one, in PySCF, 2 runs (4 to 5 atoms): 5 to 38 s each on 4 vCPUs (AMD EPYC)."]}